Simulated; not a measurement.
{"formula": "Sc6Ti7Ni16", "space_group": "Fm-3m", "property": "Bader charges", "method": {"name": "r²SCAN, with Bader's analysis of the density", "program": "our DFT code", "known_error": "In our tests on over 100 crystals, our DFT code's and VASP's mean charges of an element differed by 0.01 e in the median, and by about 0.3 e at most, in perchlorates, where our DFT code's match a calculation with all the electrons."}, "notes": ["Sites are numbered by element in the order of the structure's list, and are given only where an element's atoms differ by 0.05 e or more.", "A Bader charge is not an oxidation state: in a salt it's usually smaller, and in an alloy it also counts how the atoms share the space.", "Our own script averages the atoms' charges, and gives any maximum of the density on a bond between two like atoms of a non-metal or metalloid to those atoms.", "Electrons between the atoms, as in an electride, count as an atom's unless the density has a maximum there."], "structure": {"cell": {"a": 11.796}, "sites": [["Sc", "24e", 0.297, 0, 0], ["Ti", "4a", 0, 0, 0], ["Ti", "24d", 0, 0.25, 0.25], ["Ni", "32f", 0.1198, 0.1198, 0.1198], ["Ni", "32f", 0.3259, 0.3259, 0.3259]], "relaxed_in": "r²SCAN", "starting_structure": "a guess, made by putting other elements into another crystal's structure, and relaxing or resizing it with learned potentials"}, "values": {"mean_charges_e": {"Sc": 1.49, "Ti": 1.24, "Ni": -1.08}, "charges_of_unlike_sites_e": {"Ti1": 1.35, "Ti2": 1.22, "Ni1": -0.98, "Ni2": -1.17}, "mean_basin_volumes_Å3": {"Sc": 12.0, "Ti": 10.3, "Ni": 16.4}, "electrons_outside_the_atoms_per_formula_unit": 0.39}, "ground_state": {"method": "r²SCAN", "program": "our DFT code", "energy_above_hull_meV_per_atom": 0, "magnetic_order": "none"}, "notes_on_the_results": {"notes": ["The density has maxima away from the nuclei, whose 0.39 electrons per formula unit belong to no atom."]}, "run_times": {"this_property": ["Our DFT code, r²SCAN single point with Bader charges (29 atoms, 6×6×6 k-mesh): 41 s on 16 vCPUs (Intel Xeon)."]}}